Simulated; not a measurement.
{"series": "Reactions of SiCl4 in the gas: insertion at Si–Cl", "what_changes": "the other molecule", "about": "These values are gathered from the members' own records, and the series may have further members that aren't given here. A pair of members is compared in the methods that have both. The methods disagree on it if two put it in opposite orders, each by more than any stated margin, and it's otherwise too close to tell if one is within that margin. Signs are counted likewise. A percentage is null where the mean size is within the margin. Agreement between methods doesn't show that they're right.", "quantities": [{"quantity": "the reaction's enthalpy at 298 K, in kJ/mol", "methods_and_checks": ["Single points in def2-TZVPD in PySCF, on ωB97X-D3(BJ) structures (or in a few cases ωB97X-V's) that the learned potential OrbMol-v2 proposed, with harmonic thermal terms. Each is one reaction of free molecules in the gas, which was listed by rule, and the pair may react faster in another way. Against measurements on small molecules, ωB97M-V missed three of our five marks. Its reaction enthalpies are off by 7 kJ/mol on average (8%) in 27 cases with no transition metal, which passed, and by 20 (24%) in 14 with one, which missed. Its 16 rates of abstraction are off threefold on average, which passed. Its 12 other rates are off twentyfold, and their changes between like cases by 106%, which missed. The worst are its only two of transition metals: Ti(NMe2)4 with NH3 is ten million times too slow, for no known reason, and Fe(CO)4 with H2, which changes spin, 20,000 times too fast. Its 20 activation energies are off by 7 kJ/mol (42%), which missed. In that order CCSD(T), which lacks that Ti case, is off by 6%, 16%, elevenfold, eightfold and 21%. Four more cases have no calculated rate. Nearly all the rates are of silanes and germanes, and none is of Mo, W, Ru, Rh or Ir, nor of an exchange between centres, a silylation, an addition to an oxo or a transfer of O."], "members": [{"member": "SiCl4 + GeH2 → GeH2ClSiCl3", "note": "Its own record has doubts.", "ωB97M-V": -141.7, "PW6B95-D3(BJ)": -150.4, "PBE0-D3(BJ)": -167.1, "r²SCAN-D4": -166.6}, {"member": "SiCl4 + SiCl2 → Si2Cl6", "note": "Its own record has doubts.", "ωB97M-V": -129.5, "PW6B95-D3(BJ)": -140.8, "PBE0-D3(BJ)": -158.4, "r²SCAN-D4": -156.9}, {"member": "SiCl4 + SiF2 → SiCl3SiClF2", "note": "Its own record has doubts.", "ωB97M-V": -116.3, "PW6B95-D3(BJ)": -132.1, "PBE0-D3(BJ)": -148.9, "r²SCAN-D4": -154.1}, {"member": "SiCl4 + SiH2 → SiH2ClSiCl3", "note": "Its own record has doubts.", "ωB97M-V": -216.0, "PW6B95-D3(BJ)": -232.4, "PBE0-D3(BJ)": -246.1, "r²SCAN-D4": -247.3}, {"member": "SiCl4 + SiHCl → SiHCl2SiCl3", "note": "Its own record has doubts.", "ωB97M-V": -178.9, "PW6B95-D3(BJ)": -192.2, "PBE0-D3(BJ)": -208.1, "r²SCAN-D4": -208.4}], "agreement": {"margin": 4.0, "all methods": {"on_each_member's_sign": {"agree": 5, "disagree": 0}, "on_each_pair's_order": {"agree": 9, "disagree": 0, "too_close_to_tell": 1}}, "PW6B95-D3(BJ) against ωB97M-V": {"on_each_member's_sign": {"agree": 5, "disagree": 0}, "on_each_pair's_order": {"agree": 10, "disagree": 0}, "mean_difference": -13.1, "mean_absolute_difference_as_percent_of_the_mean_size": 8.4, "mean_absolute_difference_in_changes_between_members_as_percent_of_their_mean_size": 8.0}, "PBE0-D3(BJ) against ωB97M-V": {"on_each_member's_sign": {"agree": 5, "disagree": 0}, "on_each_pair's_order": {"agree": 10, "disagree": 0}, "mean_difference": -29.2, "mean_absolute_difference_as_percent_of_the_mean_size": 18.7, "mean_absolute_difference_in_changes_between_members_as_percent_of_their_mean_size": 6.3}, "r²SCAN-D4 against ωB97M-V": {"on_each_member's_sign": {"agree": 5, "disagree": 0}, "on_each_pair's_order": {"agree": 9, "disagree": 0, "too_close_to_tell": 1}, "mean_difference": -30.2, "mean_absolute_difference_as_percent_of_the_mean_size": 19.3, "mean_absolute_difference_in_changes_between_members_as_percent_of_their_mean_size": 11.9}}}, {"quantity": "the enthalpy of the fastest path's highest saddle over the free reactants at 298 K, in kJ/mol", "methods_and_checks": ["Single points in def2-TZVPD in PySCF, on ωB97X-D3(BJ) structures (or in a few cases ωB97X-V's) that the learned potential OrbMol-v2 proposed, with harmonic thermal terms. Each is one reaction of free molecules in the gas, which was listed by rule, and the pair may react faster in another way. Against measurements on small molecules, ωB97M-V missed three of our five marks. Its reaction enthalpies are off by 7 kJ/mol on average (8%) in 27 cases with no transition metal, which passed, and by 20 (24%) in 14 with one, which missed. Its 16 rates of abstraction are off threefold on average, which passed. Its 12 other rates are off twentyfold, and their changes between like cases by 106%, which missed. The worst are its only two of transition metals: Ti(NMe2)4 with NH3 is ten million times too slow, for no known reason, and Fe(CO)4 with H2, which changes spin, 20,000 times too fast. Its 20 activation energies are off by 7 kJ/mol (42%), which missed. In that order CCSD(T), which lacks that Ti case, is off by 6%, 16%, elevenfold, eightfold and 21%. Four more cases have no calculated rate. Nearly all the rates are of silanes and germanes, and none is of Mo, W, Ru, Rh or Ir, nor of an exchange between centres, a silylation, an addition to an oxo or a transfer of O."], "members": [{"member": "SiCl4 + GeH2 → GeH2ClSiCl3", "note": "Its own record has doubts.", "ωB97M-V": 12.1, "PW6B95-D3(BJ)": 0.1, "PBE0-D3(BJ)": -7.1, "r²SCAN-D4": -7.5}, {"member": "SiCl4 + SiCl2 → Si2Cl6", "note": "Its own record has doubts.", "ωB97M-V": 57.1, "PW6B95-D3(BJ)": 42.8, "PBE0-D3(BJ)": 32.4, "r²SCAN-D4": 34.8}, {"member": "SiCl4 + SiF2 → SiCl3SiClF2", "note": "Its own record has doubts.", "ωB97M-V": 76.8, "PW6B95-D3(BJ)": 60.5, "PBE0-D3(BJ)": 50.2, "r²SCAN-D4": 48.1}, {"member": "SiCl4 + SiH2 → SiH2ClSiCl3", "note": "Its own record has doubts.", "ωB97M-V": -5.1, "PW6B95-D3(BJ)": -19.7, "PBE0-D3(BJ)": -26.2, "r²SCAN-D4": -24.1}, {"member": "SiCl4 + SiHCl → SiHCl2SiCl3", "note": "Its own record has doubts.", "ωB97M-V": 18.9, "PW6B95-D3(BJ)": 4.8, "PBE0-D3(BJ)": -3.9, "r²SCAN-D4": -2.5}], "agreement": {"margin": 4.0, "all methods": {"on_each_member's_sign": {"agree": 3, "disagree": 1, "too_close_to_tell": 1}, "on_each_pair's_order": {"agree": 9, "disagree": 0, "too_close_to_tell": 1}}, "PW6B95-D3(BJ) against ωB97M-V": {"on_each_member's_sign": {"agree": 4, "disagree": 0, "too_close_to_tell": 1}, "on_each_pair's_order": {"agree": 10, "disagree": 0}, "mean_difference": -14.3, "mean_absolute_difference_as_percent_of_the_mean_size": 41.9, "mean_absolute_difference_in_changes_between_members_as_percent_of_their_mean_size": 4.4}, "PBE0-D3(BJ) against ωB97M-V": {"on_each_member's_sign": {"agree": 3, "disagree": 1, "too_close_to_tell": 1}, "on_each_pair's_order": {"agree": 9, "disagree": 0, "too_close_to_tell": 1}, "mean_difference": -22.9, "mean_absolute_difference_as_percent_of_the_mean_size": 67.3, "mean_absolute_difference_in_changes_between_members_as_percent_of_their_mean_size": 8.8}, "r²SCAN-D4 against ωB97M-V": {"on_each_member's_sign": {"agree": 3, "disagree": 1, "too_close_to_tell": 1}, "on_each_pair's_order": {"agree": 10, "disagree": 0}, "mean_difference": -22.2, "mean_absolute_difference_as_percent_of_the_mean_size": 65.3, "mean_absolute_difference_in_changes_between_members_as_percent_of_their_mean_size": 10.6}}}]}